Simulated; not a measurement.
{"series": "Cu clusters on Mo(110), with half a layer of O in threefold hollows (2×1)", "what_changes": "the number of atoms", "about": "These values are gathered from the members' own records, and the series may have further members that aren't given here. A pair of members is compared in the methods that have both. The methods disagree on it if two put it in opposite orders, each by more than any stated margin, and it's otherwise too close to tell if one is within that margin. Signs are counted likewise. A percentage is null where the mean size is within the margin. Agreement between methods doesn't show that they're right.", "quantities": [{"quantity": "binding of the last atom, against a lone adatom, in eV", "methods_and_checks": ["Slab DFT in our DFT code, on the lowest flat and heaped clusters that a search with learned potentials and DFT found. Each semilocal method relaxed those, and any hybrid's or VASP's values are single points. A positive binding is a gain. One that breaks or much stretches a bond of the slab counts as reacted, and is used only where no other was found, or where most clusters react. A cluster is heaped if an atom sits on top of others, or stands over 1.2 Å above one and clearly further from the slab, so an upright one counts. Any other is called flat, and can be tilted, puckered or even three-dimensional. Either may be a saddle. This method missed our own marks against measurements. In r²SCAN+rVV10, dimers' binding on metals had a median error of 47% (0.09 eV; always guessing the measured median gives 34%), too strong in 6 of 14, with the right sign in 10 of 11 changes over 0.1 eV. Lone atoms' binding, nearly all on metals, had a median error of 26% (0.53 eV; always guessing the measured median gives 15%), too strong in 21 of 26, with the right sign in 48 of 62 changes over 0.1 eV. Whether the flat cluster of six is the lower gave the observed wetting in 50 of 59 pairs, and wrongly said 'wets' in 9 and 'does not wet' in 0, while guessing that metals alone are wetted gets 50. No nitride, silica or passivated face was among these. The search can miss a form's lowest cluster, and the slab, its mesh or a sheet's cell can be too small. A search of twice the effort from another seed, on 25 random pairs whose surface mostly stays intact, ended over 0.1 eV lower for 8 of 129 structures and as much higher for 1 (by at most 1.2 eV, or 11% of that one's binding against free atoms). It found 6 forms that the first hadn't, and missed 3. With a denser mesh (and a metal one layer thicker) or a wider sheet, the binding per atom of 12 clusters of four against free atoms moved by at most 0.09 eV (2%). Heaped less flat moved by at most 0.11 eV (10% of its mean size), but for one case whose new search missed the lowest heap, by 2.0 eV."], "members": [{"member": "2 atoms", "note": "A reacted structure lies 0.3 eV lower in r²SCAN+rVV10. Its own record lists doubts.", "r²SCAN+rVV10": 0.4, "RPBE": 0.3, "PBEsol": 0.39}, {"member": "3 atoms", "note": "Its own record lists doubts.", "r²SCAN+rVV10": 0.45, "RPBE": 0.35, "PBEsol": 0.43}, {"member": "4 atoms", "note": "Its own record lists doubts.", "r²SCAN+rVV10": 0.36, "RPBE": 0.01, "PBEsol": 0.18}, {"member": "5 atoms", "note": "Its own record lists doubts.", "r²SCAN+rVV10": 0.37, "RPBE": 0.12, "PBEsol": 0.25}, {"member": "6 atoms", "note": "Its own record lists doubts.", "r²SCAN+rVV10": 0.41, "RPBE": 0.35, "PBEsol": 0.31}], "agreement": {"margin": 0.05, "all methods": {"on_each_member's_sign": {"agree": 4, "disagree": 0, "too_close_to_tell": 1}, "on_each_pair's_order": {"agree": 2, "disagree": 0, "too_close_to_tell": 8}}, "RPBE against r²SCAN+rVV10": {"on_each_member's_sign": {"agree": 4, "disagree": 0, "too_close_to_tell": 1}, "on_each_pair's_order": {"agree": 2, "disagree": 0, "too_close_to_tell": 8}, "mean_difference": -0.172, "mean_absolute_difference_as_percent_of_the_mean_size": 43.2, "mean_absolute_difference_in_changes_between_members_as_percent_of_their_mean_size": null}, "PBEsol against r²SCAN+rVV10": {"on_each_member's_sign": {"agree": 5, "disagree": 0}, "on_each_pair's_order": {"agree": 2, "disagree": 0, "too_close_to_tell": 8}, "mean_difference": -0.086, "mean_absolute_difference_as_percent_of_the_mean_size": 21.6, "mean_absolute_difference_in_changes_between_members_as_percent_of_their_mean_size": null}}}, {"quantity": "energy per atom over the bulk metal, in eV", "methods_and_checks": ["Slab DFT in our DFT code, on the lowest flat and heaped clusters that a search with learned potentials and DFT found. Each semilocal method relaxed those, and any hybrid's or VASP's values are single points. A positive binding is a gain. One that breaks or much stretches a bond of the slab counts as reacted, and is used only where no other was found, or where most clusters react. A cluster is heaped if an atom sits on top of others, or stands over 1.2 Å above one and clearly further from the slab, so an upright one counts. Any other is called flat, and can be tilted, puckered or even three-dimensional. Either may be a saddle. This method missed our own marks against measurements. In r²SCAN+rVV10, dimers' binding on metals had a median error of 47% (0.09 eV; always guessing the measured median gives 34%), too strong in 6 of 14, with the right sign in 10 of 11 changes over 0.1 eV. Lone atoms' binding, nearly all on metals, had a median error of 26% (0.53 eV; always guessing the measured median gives 15%), too strong in 21 of 26, with the right sign in 48 of 62 changes over 0.1 eV. Whether the flat cluster of six is the lower gave the observed wetting in 50 of 59 pairs, and wrongly said 'wets' in 9 and 'does not wet' in 0, while guessing that metals alone are wetted gets 50. No nitride, silica or passivated face was among these. The search can miss a form's lowest cluster, and the slab, its mesh or a sheet's cell can be too small. A search of twice the effort from another seed, on 25 random pairs whose surface mostly stays intact, ended over 0.1 eV lower for 8 of 129 structures and as much higher for 1 (by at most 1.2 eV, or 11% of that one's binding against free atoms). It found 6 forms that the first hadn't, and missed 3. With a denser mesh (and a metal one layer thicker) or a wider sheet, the binding per atom of 12 clusters of four against free atoms moved by at most 0.09 eV (2%). Heaped less flat moved by at most 0.11 eV (10% of its mean size), but for one case whose new search missed the lowest heap, by 2.0 eV."], "members": [{"member": "2 atoms", "note": "A reacted structure lies 0.3 eV lower in r²SCAN+rVV10. Its own record lists doubts.", "r²SCAN+rVV10": 0.93, "RPBE": 0.74, "PBEsol": 0.87}, {"member": "3 atoms", "note": "Its own record lists doubts.", "r²SCAN+rVV10": 0.85, "RPBE": 0.67, "PBEsol": 0.79}, {"member": "4 atoms", "note": "Its own record lists doubts.", "r²SCAN+rVV10": 0.83, "RPBE": 0.72, "PBEsol": 0.81}, {"member": "5 atoms", "note": "Its own record lists doubts.", "r²SCAN+rVV10": 0.81, "RPBE": 0.73, "PBEsol": 0.81}, {"member": "6 atoms", "note": "Its own record lists doubts.", "r²SCAN+rVV10": 0.8, "RPBE": 0.7, "PBEsol": 0.8}], "agreement": {"margin": 0.04, "all methods": {"on_each_member's_sign": {"agree": 5, "disagree": 0}, "on_each_pair's_order": {"agree": 1, "disagree": 0, "too_close_to_tell": 9}}, "RPBE against r²SCAN+rVV10": {"on_each_member's_sign": {"agree": 5, "disagree": 0}, "on_each_pair's_order": {"agree": 1, "disagree": 0, "too_close_to_tell": 9}, "mean_difference": -0.132, "mean_absolute_difference_as_percent_of_the_mean_size": 15.6, "mean_absolute_difference_in_changes_between_members_as_percent_of_their_mean_size": 100.0}, "PBEsol against r²SCAN+rVV10": {"on_each_member's_sign": {"agree": 5, "disagree": 0}, "on_each_pair's_order": {"agree": 4, "disagree": 0, "too_close_to_tell": 6}, "mean_difference": -0.028, "mean_absolute_difference_as_percent_of_the_mean_size": 3.3, "mean_absolute_difference_in_changes_between_members_as_percent_of_their_mean_size": 60.0}}}, {"quantity": "heaped less flat, for the whole cluster (positive if flat is lower), in eV", "methods_and_checks": ["Slab DFT in our DFT code, on the lowest flat and heaped clusters that a search with learned potentials and DFT found. Each semilocal method relaxed those, and any hybrid's or VASP's values are single points. A positive binding is a gain. One that breaks or much stretches a bond of the slab counts as reacted, and is used only where no other was found, or where most clusters react. A cluster is heaped if an atom sits on top of others, or stands over 1.2 Å above one and clearly further from the slab, so an upright one counts. Any other is called flat, and can be tilted, puckered or even three-dimensional. Either may be a saddle. This method missed our own marks against measurements. In r²SCAN+rVV10, dimers' binding on metals had a median error of 47% (0.09 eV; always guessing the measured median gives 34%), too strong in 6 of 14, with the right sign in 10 of 11 changes over 0.1 eV. Lone atoms' binding, nearly all on metals, had a median error of 26% (0.53 eV; always guessing the measured median gives 15%), too strong in 21 of 26, with the right sign in 48 of 62 changes over 0.1 eV. Whether the flat cluster of six is the lower gave the observed wetting in 50 of 59 pairs, and wrongly said 'wets' in 9 and 'does not wet' in 0, while guessing that metals alone are wetted gets 50. No nitride, silica or passivated face was among these. The search can miss a form's lowest cluster, and the slab, its mesh or a sheet's cell can be too small. A search of twice the effort from another seed, on 25 random pairs whose surface mostly stays intact, ended over 0.1 eV lower for 8 of 129 structures and as much higher for 1 (by at most 1.2 eV, or 11% of that one's binding against free atoms). It found 6 forms that the first hadn't, and missed 3. With a denser mesh (and a metal one layer thicker) or a wider sheet, the binding per atom of 12 clusters of four against free atoms moved by at most 0.09 eV (2%). Heaped less flat moved by at most 0.11 eV (10% of its mean size), but for one case whose new search missed the lowest heap, by 2.0 eV."], "members": [{"member": "3 atoms", "note": "Its own record lists doubts.", "r²SCAN+rVV10": 1.23, "RPBE": 0.92, "PBEsol": 1.37}, {"member": "4 atoms", "note": "Its own record lists doubts.", "r²SCAN+rVV10": 0.62, "RPBE": 0.21, "PBEsol": 0.61}, {"member": "5 atoms", "note": "Its own record lists doubts.", "r²SCAN+rVV10": 0.41, "RPBE": -0.02, "PBEsol": 0.32}, {"member": "6 atoms", "note": "Its own record lists doubts.", "r²SCAN+rVV10": 0.26, "RPBE": -0.19, "PBEsol": 0.17}], "agreement": {"margin": 0.05, "all methods": {"on_each_member's_sign": {"agree": 2, "disagree": 1, "too_close_to_tell": 1}, "on_each_pair's_order": {"agree": 6, "disagree": 0}}, "RPBE against r²SCAN+rVV10": {"on_each_member's_sign": {"agree": 2, "disagree": 1, "too_close_to_tell": 1}, "on_each_pair's_order": {"agree": 6, "disagree": 0}, "mean_difference": -0.4, "mean_absolute_difference_as_percent_of_the_mean_size": 63.5, "mean_absolute_difference_in_changes_between_members_as_percent_of_their_mean_size": 14.1}, "PBEsol against r²SCAN+rVV10": {"on_each_member's_sign": {"agree": 4, "disagree": 0}, "on_each_pair's_order": {"agree": 6, "disagree": 0}, "mean_difference": -0.0125, "mean_absolute_difference_as_percent_of_the_mean_size": 13.1, "mean_absolute_difference_in_changes_between_members_as_percent_of_their_mean_size": 24.7}}}]}